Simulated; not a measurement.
{"material": "F-43m LuNiSb(100) on P6₃cm GdInO₃(10-10)", "family": "junctions of semiconductors and insulators", "design": {"substrate": "GdInO3", "film": "LuNiSb", "fit": 1}, "method": "One abrupt interface between two stoichiometric slabs in vacuum, at 0 K, with the film strained to the substrate. Indices are on the axes of each space group's standard setting. Each crystal was relaxed beforehand in r²SCAN+rVV10 in VASP. The learned potential PET-MAD ranked its faces and endings, and with D3 chose the arrangement, and but for magnetic metals and some other magnets set the film's thinning and inner displacements and each slab's far face, which DFT holds as they are. r²SCAN+rVV10 in our DFT code (PAW, 480 eV, dipole correction) relaxed up to 6 Å on each side of the interface, and the same atoms of each slab alone, for up to three pairs of endings. The values are those of the pair with the highest work of separation less the cost of its two cuts, which is the potential's less what the bare slabs gain in DFT. Band edges are those of the unstrained bulk crystals in HSE06, plus any spin–orbit shift from r²SCAN in VASP, lined up by the atoms' potentials in each slab's middle, and followed to the interface along any field there.", "check_against_measurements": {"summary": "The valence offsets were compared with published measurements on 103 pairs, whatever face was measured, and the conduction offsets on 40, many of them derived from measured gaps. They were 0.91 and 0.93 eV off (root mean square). Half of the valence offsets were within 0.38 eV, but 19 missed by over 1 eV, and the worst by 3.9 eV. Sorted afterwards, those with a face that is said to be made neutral by a partly filled plane, or with a warning of a field, did no better than predicting no change, and those with a gap of over 6 eV were about 1.2 eV off. The work and the dipole are unchecked. About a fifth of the library was added after this comparison: most of its magnets, ordered alloys and semimetals, every crystal of over 24 atoms, and those with Pr, Nd or a noble gas.", "properties": {"valence offset": {"bar": "missed, with a mean error in a change of 0.92 eV, against a bar of 0.35 and 1.76 for predicting no change", "least_change_taken_as_resolved": "0.95 eV"}, "conduction offset": {"bar": "missed, with a mean error in a change of 0.70 eV, against a bar of 0.35 and 1.42 for predicting no change", "least_change_taken_as_resolved": "0.95 eV"}}}, "known_limit": "Where our DFT code holds a lanthanide's 4f shell in the core, it uses pslibrary's PAW files with an added f projector. That projector was set by agreement with VASP, so a repeat in VASP isn't wholly independent.", "warnings": ["The 4f electrons of Gd and Lu are held in the core, as for a trivalent atom, by pslibrary's PAW files with an added f projector that was set by agreement with VASP.", "Only those faces of GdInO₃ that have small cells were tried, so it may have one of lower energy.", "Nothing tests how far the two crystals would react in time, or whether this interface could be grown. Other faces, endings or oxygen contents can give very different values."], "caution": "Some of these results are doubtful; see the notes after them.", "substrate": {"formula": "GdInO3", "space_group": "P6_3cm", "lattice_lengths_A": [6.323, 6.323, 12.297], "face": "(10-10)", "cells_in_the_ending": 1, "outer_planes_before_relaxing": "Gd₂In₂O₄, O₂ at 0.3 Å, Gd₂In₂O₄ at 1.9 Å, O₂ at 2.1 Å", "on_the_relaxed_bare_face": "each element's outermost atom lies at a depth of 0.0 Å for O, 0.2 Å for In and 0.3 Å for Gd", "hse06_gap_eV": 3.54, "r2scan_rvv10_gap_without_spin_orbit_coupling_eV": 2.57, "spin_orbit_coupling_included": true, "bare_ionisation_energy_eV": 6.37, "bare_electron_affinity_eV": 2.83}, "film": {"formula": "LuNiSb", "space_group": "F-43m", "lattice_lengths_A": [6.199, 6.199, 6.199], "face": "(100)", "cells_in_the_ending": 2, "outer_planes_before_relaxing": "Ni, Lu₂Sb₂ at 1.5 Å", "on_the_relaxed_bare_face": "each element's outermost atom lies at a depth of 0.0 Å for Ni, 1.0 Å for Sb and 1.2 Å for Lu", "note": "The lattice lengths are the unstrained crystal's, and the bare levels the strained film's.", "hse06_gap_eV": 0.34, "r2scan_rvv10_gap_without_spin_orbit_coupling_eV": 0.32, "spin_orbit_coupling_included": true, "bare_ionisation_energy_eV": 3.77, "bare_electron_affinity_eV": 3.43}, "fit": "4 cells of LuNiSb(100) on 1 of GdInO₃(10-10), with [010] along [1-210], in 77.8 Å² and 216 atoms; the film is strained by +2.0% and −0.8% in the plane and −0.1% along its normal", "values": {"valence_offset_eV": 3.42, "conduction_offset_eV": 0.22, "work_of_separation_J_per_m2": 2.14, "shortest_distance_across_A": 1.95, "interface_dipole_eV": 0.81, "alignment": "staggered (type II), with the lower conduction edge in GdInO₃ and the higher valence edge in LuNiSb"}, "standard_errors": {"work_of_separation_J_per_m2": 0.02, "valence_offset_eV": 0.21, "conduction_offset_eV": 0.21, "interface_dipole_eV": 0.21, "shortest_distance_across_A": 0.01}, "definitions": {"valence_offset_eV": "The film's valence edge less the substrate's.", "conduction_offset_eV": "The film's conduction edge less the substrate's.", "work_of_separation_J_per_m2": "The energy to part the interface into two relaxed slabs, with the film still strained.", "shortest_distance_across_A": "The shortest distance between an atom of the substrate and one of the film.", "interface_dipole_eV": "How far joining raises the film's levels against the substrate's, from where a common vacuum level puts them.", "standard_errors": "Rough allowances for tied endings, a field in a slab, charge in r²SCAN's bands or a semimetal's gap on the k-mesh. They aren't statistical, and leave out the method's own error."}, "search": ["the learned potential PET-MAD, with D3's dispersion, relaxed 30 placings of 3 pairs of endings, and has a work of separation of 2.16 J/m² for this one", "GdInO₃ ends, before relaxing and in one cell of its face, in Gd₂In₂O₄, O₂ at 0.3 Å, Gd₂In₂O₄ at 1.9 Å, O₂ at 2.1 Å", "LuNiSb(100) is made neutral by a partly filled outer plane, and ends, before relaxing and in 2 cells of its face, in Ni, Lu₂Sb₂ at 1.5 Å", "the potential has no spin, and was given Y in place of Gd"], "other_endings": ["in the same DFT with GdInO₃ ending in Gd₂In₂O₄, O₂ at 0.3 Å, Gd₂In₂O₆ at 2.0 Å, which ranks 0.04 J/m² behind: valence offset +3.54 eV, conduction offset +0.34 eV, dipole +0.92 eV and work of separation 2.10 J/m², with a bare ionisation energy of 6.39 eV for GdInO₃ and Ni–O nearest across (its joined cell's furthest atom, of Lu, moved 0.96 Å; less sure, for a field in a slab and charge in r²SCAN's own bands)", "in the same DFT with GdInO₃ ending in Gd₂In₂O₆, Gd₂In₂O₄ at 1.8 Å, O₂ at 2.0 Å, which ranks 0.07 J/m² behind: valence offset +3.41 eV, conduction offset +0.22 eV, dipole +0.82 eV and work of separation 2.07 J/m², with a bare ionisation energy of 6.37 eV for GdInO₃ and Ni–O nearest across (its joined cell's furthest atom, of Lu, moved 0.87 Å; less sure, for a field in a slab and charge in r²SCAN's own bands)", "another pair of endings ties with the first, in this ranking or in the potential's alone, so its values could have come first"], "bonding": "shortest distance across 1.95 Å (Ni–O, the film's atom first); contacts within 1.17 times their covalent radii and 0.7 Å of both atoms' shortest: Ni–O 1.3 per nm² at 1.95 Å, Lu–O 6.4 per nm² at 2.11–2.23 Å, Ni–In 2.6 per nm² at 2.37–2.74 Å, Sb–In 2.6 per nm² at 2.85–2.98 Å, Sb–Gd 2.6 per nm² at 3.03–3.10 Å, Ni–Gd 1.3 per nm² at 3.07 Å", "structure": {"cell_A": [[6.323, 0.0, 0.0], [0.0, 12.297, 0.0], [0.0, 0.0, 60.48]], "symbols": "Gd Gd In In O O O O O O O O Gd Gd O O In In O O O O In In Gd Gd O O O O Gd Gd In In O O O O O O O O Gd Gd O O In In O O O O In In Gd Gd O O O O Gd Gd In In O O O O O O O O Gd Gd O O In In O O O O In In Gd Gd O O O O Gd Gd In In O O O O O O O O Gd Gd O O In In O O O O In In Gd Gd O O O O Ni Lu Sb Lu Sb Ni Ni Lu Sb Lu Sb Ni Ni Lu Sb Lu Sb Ni Ni Lu Sb Lu Sb Ni Ni Lu Sb Lu Sb Ni Ni Lu Sb Lu Sb Ni Ni Lu Sb Lu Sb Ni Ni Lu Sb Lu Sb Ni Ni Lu Sb Lu Sb Ni Ni Lu Sb Lu Sb Ni Ni Lu Sb Lu Sb Ni Ni Lu Sb Lu Sb Ni Ni Lu Sb Lu Sb Ni Ni Lu Sb Lu Sb Ni Ni Lu Sb Lu Sb Ni Ni Lu Sb Lu Sb Ni", "substrate_atoms": 120, "positions_from_the_learned_potential_A": [[6.29, 0.13, 7.79], [0.04, 6.28, 7.79], [4.5, 9.04, 7.69], [1.83, 2.89, 7.69], [0.22, 8.54, 7.54], [6.11, 2.39, 7.54], [4.56, 11.05, 7.53], [1.76, 4.9, 7.53], [4.18, 7.03, 7.68], [2.15, 0.88, 7.68], [0.98, 11.14, 9.23], [5.35, 4.99, 9.23], [3.15, 11.88, 9.3], [3.17, 5.74, 9.3], [3.19, 9.4, 9.37], [3.13, 3.25, 9.37], [1.13, 9.02, 9.33], [5.19, 2.87, 9.33], [1.17, 6.9, 9.57], [5.15, 0.75, 9.57], [2.02, 0.76, 11.02], [4.3, 6.91, 11.02], [2.09, 2.85, 11.18], [4.24, 9.0, 11.18], [6.32, 5.7, 11.22], [6.32, 11.85, 11.22], [6.3, 3.18, 11.14], [0.02, 9.33, 11.14], [2.18, 4.95, 11.33], [4.14, 11.1, 11.33], [3.16, 0.02, 12.97], [3.16, 6.17, 12.97], [1.05, 8.99, 12.97], [5.27, 2.84, 12.97], [3.16, 8.61, 12.97], [3.16, 2.46, 12.97], [1.23, 11.08, 12.97], [5.09, 4.93, 12.97], [0.87, 6.91, 12.97], [5.45, 0.76, 12.97], [4.13, 11.08, 14.65], [2.2, 4.93, 14.65], [6.32, 11.86, 14.8], [6.32, 5.71, 14.8], [6.32, 9.32, 14.8], [6.32, 3.18, 14.8], [4.22, 8.99, 14.8], [2.11, 2.84, 14.8], [4.31, 6.91, 14.96], [2.02, 0.76, 14.96], [5.18, 0.76, 16.47], [1.15, 6.91, 16.47], [5.27, 2.84, 16.62], [1.05, 8.99, 16.62], [3.16, 5.71, 16.62], [3.16, 11.86, 16.62], [3.16, 3.18, 16.62], [3.16, 9.32, 16.62], [5.36, 4.93, 16.78], [0.97, 11.08, 16.78], [6.32, 0.02, 18.45], [6.32, 6.17, 18.45], [4.21, 8.99, 18.45], [2.11, 2.84, 18.45], [6.32, 8.61, 18.45], [6.32, 2.46, 18.45], [4.39, 11.08, 18.45], [1.93, 4.93, 18.45], [4.03, 6.91, 18.45], [2.29, 0.76, 18.45], [0.97, 11.08, 20.12], [5.36, 4.93, 20.12], [3.16, 11.86, 20.28], [3.16, 5.71, 20.28], [3.16, 9.32, 20.28], [3.16, 3.18, 20.28], [1.05, 8.99, 20.28], [5.27, 2.84, 20.28], [1.15, 6.91, 20.43], [5.18, 0.76, 20.43], [2.02, 0.76, 21.94], [4.31, 6.91, 21.94], [2.11, 2.84, 22.1], [4.22, 8.99, 22.1], [0.0, 5.71, 22.1], [0.0, 11.86, 22.1], [0.0, 3.18, 22.1], [0.0, 9.32, 22.1], [2.2, 4.93, 22.25], [4.13, 11.08, 22.25], [3.14, 0.02, 23.83], [3.18, 6.19, 23.81], [1.07, 9.01, 23.9], [5.26, 2.82, 23.88], [3.17, 8.61, 23.95], [3.16, 2.44, 23.95], [1.2, 11.11, 23.94], [5.1, 4.94, 23.92], [0.89, 6.92, 23.91], [5.42, 0.74, 23.92], [4.05, 10.99, 25.54], [2.23, 4.92, 25.47], [6.23, 11.87, 25.7], [0.07, 5.72, 25.62], [0.0, 9.33, 25.73], [0.07, 3.21, 25.65], [4.19, 8.94, 25.85], [2.16, 2.81, 25.79], [4.35, 6.88, 25.81], [1.91, 0.74, 25.86], [4.79, 0.87, 26.98], [1.24, 6.73, 27.49], [5.34, 2.93, 27.4], [0.81, 8.92, 27.63], [3.24, 5.67, 27.26], [3.01, 11.78, 27.29], [3.11, 3.35, 27.67], [3.01, 9.32, 27.75], [5.43, 5.03, 27.61], [0.82, 11.27, 27.8], [1.71, 10.53, 52.95], [0.09, 8.95, 51.75], [0.12, 12.08, 51.83], [3.34, 12.12, 51.75], [3.31, 8.99, 51.83], [4.87, 10.54, 50.22], [1.71, 1.31, 50.22], [3.29, 9.0, 48.7], [3.3, 12.08, 48.69], [0.13, 12.07, 48.7], [0.13, 2.84, 48.69], [1.71, 10.54, 47.15], [4.87, 1.31, 47.15], [0.13, 9.0, 45.61], [0.13, 12.07, 45.61], [3.29, 12.07, 45.61], [3.29, 2.85, 45.61], [4.87, 10.54, 44.06], [1.71, 1.31, 44.06], [3.29, 9.0, 42.51], [3.29, 12.07, 42.51], [0.13, 12.07, 42.51], [0.13, 2.85, 42.51], [1.71, 10.54, 40.96], [4.87, 1.31, 40.96], [0.13, 9.0, 39.42], [0.13, 12.07, 39.42], [3.29, 12.07, 39.42], [3.29, 2.85, 39.42], [4.87, 10.54, 37.87], [1.71, 1.31, 37.87], [3.29, 9.0, 36.32], [3.29, 12.07, 36.32], [0.13, 12.07, 36.32], [0.13, 2.85, 36.32], [1.71, 10.54, 34.78], [4.87, 1.31, 34.78], [0.14, 8.98, 33.32], [0.13, 12.07, 33.18], [3.28, 12.09, 33.29], [3.26, 2.87, 33.17], [4.89, 10.53, 31.74], [1.68, 1.33, 31.67], [3.13, 2.99, 29.86], [3.35, 12.13, 30.35], [0.31, 11.86, 29.8], [0.05, 2.78, 30.2], [4.86, 1.12, 28.9], [1.71, 4.38, 52.95], [0.09, 2.8, 51.75], [0.12, 5.93, 51.83], [3.34, 5.97, 51.75], [3.31, 2.84, 51.83], [4.87, 4.39, 50.22], [1.71, 7.46, 50.22], [3.29, 2.85, 48.7], [3.3, 5.93, 48.69], [0.13, 5.92, 48.7], [0.13, 8.99, 48.69], [1.71, 4.39, 47.15], [4.87, 7.46, 47.15], [0.13, 2.85, 45.61], [0.13, 5.93, 45.61], [3.29, 5.93, 45.61], [3.29, 9.0, 45.61], [4.87, 4.39, 44.06], [1.71, 7.46, 44.06], [3.29, 2.85, 42.51], [3.29, 5.93, 42.51], [0.13, 5.93, 42.51], [0.13, 9.0, 42.51], [1.71, 4.39, 40.96], [4.87, 7.46, 40.96], [0.13, 2.85, 39.42], [0.13, 5.93, 39.42], [3.29, 5.93, 39.42], [3.29, 9.0, 39.42], [4.87, 4.39, 37.87], [1.71, 7.46, 37.87], [3.29, 2.85, 36.32], [3.29, 5.93, 36.32], [0.13, 5.93, 36.32], [0.13, 9.0, 36.32], [1.71, 4.39, 34.78], [4.87, 7.46, 34.78], [0.1, 2.86, 33.25], [0.14, 5.91, 33.14], [3.3, 5.92, 33.25], [3.28, 9.0, 33.22], [4.87, 4.39, 31.6], [1.7, 7.46, 31.69], [3.15, 9.15, 30.02], [3.36, 6.07, 30.26], [0.19, 5.89, 29.23], [0.04, 8.89, 30.38], [4.83, 7.84, 28.71]], "relaxed_positions_A": [[6.29, 0.13, 7.79], [0.04, 6.28, 7.79], [4.5, 9.04, 7.69], [1.83, 2.89, 7.69], [0.22, 8.54, 7.54], [6.11, 2.39, 7.54], [4.56, 11.05, 7.53], [1.76, 4.9, 7.53], [4.18, 7.03, 7.68], [2.15, 0.88, 7.68], [0.98, 11.14, 9.23], [5.35, 4.99, 9.23], [3.15, 11.88, 9.3], [3.17, 5.74, 9.3], [3.19, 9.4, 9.37], [3.13, 3.25, 9.37], [1.13, 9.02, 9.33], [5.19, 2.87, 9.33], [1.17, 6.9, 9.57], [5.15, 0.75, 9.57], [2.02, 0.76, 11.02], [4.3, 6.91, 11.02], [2.09, 2.85, 11.18], [4.24, 9.0, 11.18], [6.32, 5.7, 11.22], [6.32, 11.85, 11.22], [6.3, 3.18, 11.14], [0.02, 9.33, 11.14], [2.18, 4.95, 11.33], [4.14, 11.1, 11.33], [3.16, 0.02, 12.97], [3.16, 6.17, 12.97], [1.05, 8.99, 12.97], [5.27, 2.84, 12.97], [3.16, 8.61, 12.97], [3.16, 2.46, 12.97], [1.23, 11.08, 12.97], [5.09, 4.93, 12.97], [0.87, 6.91, 12.97], [5.45, 0.76, 12.97], [4.13, 11.08, 14.65], [2.2, 4.93, 14.65], [6.32, 11.86, 14.8], [6.32, 5.71, 14.8], [6.32, 9.32, 14.8], [6.32, 3.18, 14.8], [4.22, 8.99, 14.8], [2.11, 2.84, 14.8], [4.31, 6.91, 14.96], [2.02, 0.76, 14.96], [5.18, 0.76, 16.47], [1.15, 6.91, 16.47], [5.27, 2.84, 16.62], [1.05, 8.99, 16.62], [3.16, 5.71, 16.62], [3.16, 11.86, 16.62], [3.16, 3.18, 16.62], [3.16, 9.32, 16.62], [5.36, 4.93, 16.78], [0.97, 11.08, 16.78], [6.32, 0.02, 18.45], [6.32, 6.17, 18.45], [4.21, 8.99, 18.45], [2.11, 2.84, 18.45], [6.32, 8.61, 18.45], [6.32, 2.46, 18.45], [4.39, 11.08, 18.45], [1.93, 4.93, 18.45], [4.03, 6.91, 18.45], [2.29, 0.76, 18.45], [0.97, 11.08, 20.12], [5.36, 4.93, 20.12], [3.16, 11.86, 20.28], [3.16, 5.71, 20.28], [3.16, 9.32, 20.28], [3.16, 3.18, 20.28], [1.05, 8.99, 20.28], [5.27, 2.84, 20.28], [1.15, 6.91, 20.43], [5.18, 0.76, 20.43], [2.02, 0.76, 21.94], [4.31, 6.91, 21.94], [2.11, 2.84, 22.1], [4.22, 8.99, 22.1], [0.0, 5.71, 22.1], [0.0, 11.86, 22.1], [0.0, 3.18, 22.1], [0.0, 9.32, 22.1], [2.2, 4.93, 22.25], [4.13, 11.08, 22.25], [3.13, 0.03, 23.88], [3.18, 6.2, 23.85], [1.07, 9.01, 23.93], [5.26, 2.83, 23.91], [3.18, 8.61, 23.97], [3.15, 2.46, 23.96], [1.2, 11.11, 23.94], [5.1, 4.94, 23.94], [0.89, 6.93, 23.93], [5.42, 0.75, 23.92], [4.03, 10.98, 25.57], [2.23, 4.91, 25.51], [6.21, 11.87, 25.75], [0.07, 5.73, 25.69], [0.01, 9.35, 25.76], [0.07, 3.24, 25.69], [4.18, 8.95, 25.9], [2.17, 2.81, 25.84], [4.34, 6.89, 25.88], [1.9, 0.75, 25.88], [4.74, 0.89, 26.99], [1.22, 6.71, 27.59], [5.39, 2.93, 27.49], [0.77, 8.94, 27.7], [3.22, 5.65, 27.35], [2.99, 11.79, 27.36], [3.13, 3.32, 27.73], [2.98, 9.33, 27.8], [5.44, 5.03, 27.71], [0.76, 11.33, 27.87], [1.7, 10.53, 53.02], [0.08, 8.95, 51.82], [0.11, 12.08, 51.89], [3.34, 12.11, 51.82], [3.3, 8.98, 51.9], [4.87, 10.53, 50.28], [1.7, 1.31, 50.28], [3.28, 9.0, 48.76], [3.29, 12.07, 48.75], [0.12, 12.07, 48.76], [0.12, 2.84, 48.75], [1.7, 10.53, 47.22], [4.86, 1.31, 47.22], [0.12, 9.0, 45.67], [0.12, 12.07, 45.67], [3.28, 12.07, 45.67], [3.28, 2.85, 45.67], [4.86, 10.53, 44.12], [1.7, 1.31, 44.12], [3.28, 9.0, 42.57], [3.28, 12.07, 42.57], [0.12, 12.07, 42.57], [0.12, 2.85, 42.57], [1.7, 10.53, 41.03], [4.86, 1.31, 41.03], [0.12, 9.0, 39.48], [0.12, 12.07, 39.48], [3.28, 12.07, 39.48], [3.28, 2.85, 39.48], [4.86, 10.53, 37.93], [1.7, 1.31, 37.93], [3.28, 9.0, 36.39], [3.28, 12.07, 36.39], [0.12, 12.07, 36.39], [0.12, 2.85, 36.39], [1.7, 10.53, 34.84], [4.86, 1.31, 34.84], [0.12, 8.97, 33.39], [0.13, 12.06, 33.24], [3.28, 12.08, 33.36], [3.27, 2.86, 33.22], [4.88, 10.51, 31.79], [1.69, 1.33, 31.73], [3.14, 2.97, 29.91], [3.38, 12.13, 30.42], [0.33, 11.86, 29.87], [0.07, 2.79, 30.29], [4.88, 1.11, 28.92], [1.7, 4.38, 53.02], [0.08, 2.8, 51.82], [0.11, 5.93, 51.89], [3.34, 5.96, 51.82], [3.3, 2.84, 51.9], [4.87, 4.38, 50.28], [1.7, 7.46, 50.28], [3.28, 2.85, 48.76], [3.29, 5.92, 48.75], [0.12, 5.92, 48.76], [0.12, 8.99, 48.75], [1.7, 4.38, 47.22], [4.86, 7.46, 47.22], [0.12, 2.85, 45.67], [0.12, 5.92, 45.67], [3.28, 5.92, 45.67], [3.28, 9.0, 45.67], [4.86, 4.38, 44.12], [1.7, 7.46, 44.12], [3.28, 2.85, 42.57], [3.28, 5.92, 42.57], [0.12, 5.92, 42.57], [0.12, 9.0, 42.57], [1.7, 4.38, 41.03], [4.86, 7.46, 41.03], [0.12, 2.85, 39.48], [0.12, 5.92, 39.48], [3.28, 5.92, 39.48], [3.28, 9.0, 39.48], [4.86, 4.38, 37.93], [1.7, 7.46, 37.93], [3.28, 2.85, 36.39], [3.28, 5.92, 36.39], [0.12, 5.92, 36.39], [0.12, 9.0, 36.39], [1.7, 4.38, 34.84], [4.86, 7.46, 34.84], [0.1, 2.85, 33.32], [0.13, 5.9, 33.21], [3.29, 5.92, 33.33], [3.27, 9.0, 33.27], [4.84, 4.38, 31.68], [1.71, 7.46, 31.76], [3.13, 9.16, 30.02], [3.38, 6.07, 30.35], [0.21, 5.86, 29.32], [0.06, 8.9, 30.46], [4.85, 7.82, 28.79]], "largest_force_eV_per_A": 0.021}, "notes_on_the_results": {"warnings": ["The slab of GdInO₃ carries a field, by which its levels are put 0.13 eV lower at the interface than in its middle. The values are less sure for that.", "The slab of LuNiSb carries a field, by which its levels are put 0.13 eV higher at the interface than in its middle. The values are less sure for that.", "LuNiSb's bare levels, and so the dipole, are those of its partly filled plane, and may be far from a real surface's. So may the line-up, where the crystals hardly bond.", "In r²SCAN's narrower gaps the two crystals' bands overlap, so charge that passes between them may make the offsets too small."]}, "run_times": ["structure search with the learned potential PET-MAD and D3 (216 atoms): 545 s on 16 vCPUs (AMD EPYC).", "r²SCAN+rVV10 potentials and edges of a bulk crystal in our DFT code, 2 runs (3 to 30 atoms): 5 to 11 s each on 16 vCPUs (AMD EPYC).", "HSE06 band edges of a bulk crystal in our DFT code (30 atoms): 59 s on 60 vCPUs (AMD EPYC).", "HSE06 band edges of a bulk crystal in our DFT code (3 atoms): 75 s on 16 vCPUs (AMD EPYC).", "r²SCAN+rVV10 relaxation of a slab in our DFT code, 3 runs (216 atoms): 6,793 to 15,458 s each on 60 vCPUs (Intel Xeon).", "r²SCAN+rVV10 single point of a slab in our DFT code, 3 runs (216 atoms): 1,337 to 2,330 s each on 60 vCPUs (AMD EPYC, Intel Xeon).", "r²SCAN+rVV10 relaxation of a slab in our DFT code, 4 runs (96 to 120 atoms): 957 to 2,891 s each on 16 vCPUs (Intel Xeon).", "r²SCAN+rVV10 single point of a slab in our DFT code, 4 runs (96 to 120 atoms): 260 to 1,253 s each on 16 vCPUs (Intel Xeon).", "r²SCAN+rVV10 relaxation of a slab in our DFT code, with no result as it stopped with an error, 6 runs: 4 to 8 s each on 16 vCPUs (Intel Xeon).", "r²SCAN+rVV10 single point of a slab in our DFT code, with no result as it stopped with an error, 6 runs: 6 to 22 s each on 16 vCPUs (Intel Xeon)."]}